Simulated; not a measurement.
{"series": "Ordered monolayers: R–OH → RO* + ½ H₂; bare W(110); 4.72 molecules per nm²", "what_changes": "the tail", "about": "These values are gathered from the members' own records, and the series may have further members that aren't given here. A pair of members is compared in the methods that have both. The methods disagree on it if two put it in opposite orders, each by more than any stated margin, and it's otherwise too close to tell if one is within that margin. Signs are counted likewise. A percentage is null where the mean size is within the margin. Agreement between methods doesn't show that they're right.", "quantities": [{"quantity": "the energy of the equation, per molecule, in eV", "methods_and_checks": ["Plane-wave PAW DFT in VASP 6.6.1, at 0 K with no vibrations. rev-vdW-DF2 relaxed the structures, and r²SCAN+rVV10, optB88-vdW and BEEF-vdW are single points on those. These calculations missed our marks against measured monolayers, as their changes of work function are off by 69 to 87%, mostly too negative, and their energies are unchecked. A second, harder search of 55 random layers found a packing over 0.1 eV lower for 3 of them, by up to 0.3 eV (16%). It moved their changes of work function, which depend strongly on the packing, by about 0.14 eV (12%) on average, and by up to 1.6 eV."], "members": [{"member": "R = butyl", "rev-vdW-DF2": -1.71, "r²SCAN+rVV10": -1.8, "optB88-vdW": -1.86, "BEEF-vdW": -1.35}, {"member": "R = phenyl", "note": "A ring has leant over, and binds the metal through its own carbons, so its values are unlike an upright layer's, which in BEEF-vdW is often the lower.", "rev-vdW-DF2": -2.1, "r²SCAN+rVV10": -2.29, "optB88-vdW": -2.07, "BEEF-vdW": -1.38}, {"member": "R = octyl", "rev-vdW-DF2": -2.13, "r²SCAN+rVV10": -2.21, "optB88-vdW": -2.41, "BEEF-vdW": -1.7}, {"member": "R = dodecyl", "rev-vdW-DF2": -2.45, "r²SCAN+rVV10": -2.55, "optB88-vdW": -2.87, "BEEF-vdW": -1.97}, {"member": "R = octadecyl", "rev-vdW-DF2": -2.97, "r²SCAN+rVV10": -3.07, "optB88-vdW": -3.6, "BEEF-vdW": -2.4}], "agreement": {"margin": 0.1, "all methods": {"on_each_member's_sign": {"agree": 5, "disagree": 0}, "on_each_pair's_order": {"agree": 8, "disagree": 0, "too_close_to_tell": 2}}, "r²SCAN+rVV10 against rev-vdW-DF2": {"on_each_member's_sign": {"agree": 5, "disagree": 0}, "on_each_pair's_order": {"agree": 9, "disagree": 0, "too_close_to_tell": 1}, "mean_difference": -0.112, "mean_absolute_difference_as_percent_of_the_mean_size": 4.9, "mean_absolute_difference_in_changes_between_members_as_percent_of_their_mean_size": 8.0}, "optB88-vdW against rev-vdW-DF2": {"on_each_member's_sign": {"agree": 5, "disagree": 0}, "on_each_pair's_order": {"agree": 9, "disagree": 0, "too_close_to_tell": 1}, "mean_difference": -0.29, "mean_absolute_difference_as_percent_of_the_mean_size": 13.3, "mean_absolute_difference_in_changes_between_members_as_percent_of_their_mean_size": 55.4}, "BEEF-vdW against rev-vdW-DF2": {"on_each_member's_sign": {"agree": 5, "disagree": 0}, "on_each_pair's_order": {"agree": 8, "disagree": 0, "too_close_to_tell": 2}, "mean_difference": 0.512, "mean_absolute_difference_as_percent_of_the_mean_size": 22.5, "mean_absolute_difference_in_changes_between_members_as_percent_of_their_mean_size": 30.0}}}, {"quantity": "the change of work function, in eV", "methods_and_checks": ["Plane-wave PAW DFT in VASP 6.6.1, at 0 K with no vibrations. rev-vdW-DF2 relaxed the structures, and r²SCAN+rVV10, optB88-vdW and BEEF-vdW are single points on those. These calculations missed our marks against measured monolayers, as their changes of work function are off by 69 to 87%, mostly too negative, and their energies are unchecked. A second, harder search of 55 random layers found a packing over 0.1 eV lower for 3 of them, by up to 0.3 eV (16%). It moved their changes of work function, which depend strongly on the packing, by about 0.14 eV (12%) on average, and by up to 1.6 eV."], "members": [{"member": "R = butyl", "rev-vdW-DF2": -2.47, "r²SCAN+rVV10": -2.58, "optB88-vdW": -2.44, "BEEF-vdW": -2.41}, {"member": "R = phenyl", "note": "A ring has leant over, and binds the metal through its own carbons, so its values are unlike an upright layer's, which in BEEF-vdW is often the lower.", "rev-vdW-DF2": -1.23, "r²SCAN+rVV10": -1.3, "optB88-vdW": -1.17, "BEEF-vdW": -1.08}, {"member": "R = octyl", "rev-vdW-DF2": -2.36, "r²SCAN+rVV10": -2.47, "optB88-vdW": -2.34, "BEEF-vdW": -2.31}, {"member": "R = dodecyl", "rev-vdW-DF2": -2.38, "r²SCAN+rVV10": -2.49, "optB88-vdW": -2.36, "BEEF-vdW": -2.32}, {"member": "R = octadecyl", "rev-vdW-DF2": -2.38, "r²SCAN+rVV10": -2.49, "optB88-vdW": -2.36, "BEEF-vdW": -2.32}], "agreement": {"margin": 0.3, "all methods": {"on_each_member's_sign": {"agree": 5, "disagree": 0}, "on_each_pair's_order": {"agree": 4, "disagree": 0, "too_close_to_tell": 6}}, "r²SCAN+rVV10 against rev-vdW-DF2": {"on_each_member's_sign": {"agree": 5, "disagree": 0}, "on_each_pair's_order": {"agree": 4, "disagree": 0, "too_close_to_tell": 6}, "mean_difference": -0.102, "mean_absolute_difference_as_percent_of_the_mean_size": 4.7, "mean_absolute_difference_in_changes_between_members_as_percent_of_their_mean_size": 3.2}, "optB88-vdW against rev-vdW-DF2": {"on_each_member's_sign": {"agree": 5, "disagree": 0}, "on_each_pair's_order": {"agree": 4, "disagree": 0, "too_close_to_tell": 6}, "mean_difference": 0.03, "mean_absolute_difference_as_percent_of_the_mean_size": 1.4, "mean_absolute_difference_in_changes_between_members_as_percent_of_their_mean_size": 3.6}, "BEEF-vdW against rev-vdW-DF2": {"on_each_member's_sign": {"agree": 5, "disagree": 0}, "on_each_pair's_order": {"agree": 4, "disagree": 0, "too_close_to_tell": 6}, "mean_difference": 0.076, "mean_absolute_difference_as_percent_of_the_mean_size": 3.5, "mean_absolute_difference_in_changes_between_members_as_percent_of_their_mean_size": 8.0}}}]}